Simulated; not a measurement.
{"formula": "Na2RaAs4", "space_group": "C2/c", "property": "orbital make-up of the electronic states", "method": {"name": "r²SCAN+rVV10, with Löwdin's projections of the states", "program": "our DFT code", "known_error": "In our tests on 61 crystals, our DFT code and VASP agreed within 0.05 eV on a centre and 1 point on a share nine times in ten, but another choice of orbitals often changes a share by 10 to 60% of itself, and typically moves a centre by 0.1 eV, or by 0.3 for an early metal's d and 0.7 for a metal's p."}, "notes": ["Our DFT code projects the states on free atoms' orbitals, made orthogonal by Löwdin's method, and our own script averages over energy, so counts and shares are approximate.", "A shell's centre is the mean energy of the middle 80% of its filled states, over all its element's atoms, and its marks are the means around their 10% and 90% points. Its count includes its share of the bonds, so a formally empty shell has one too.", "Energies are from the valence-band top, and states are counted down to −17 eV. A shell may have gaps between its marks, so its centre is a mean and needn't be a level. Weight in a distant band can pull a mark far out, and the centre too.", "The shares of the highest filled and the lowest empty state are means over any states that are degenerate with them. Those within 0.3 eV can differ, since a flatter band nearby can outweigh that state.", "The rest of the states lies in shells that aren't named, such as most elements' outer s, or in no orbital, as between the atoms. Most metals' empty p shells aren't projected on, so their neighbours' counts and shares take in part of that weight.", "The empty d shell of Ra is projected on for the shares, and not for the counts.", "The d shell of Ra is wide enough to take in part of the neighbours' states, so its weight in the filled states can be too high.", "The values leave out spin–orbit coupling.", "The remaining notes are on the crystal's structure and ground state.", "Nearly all the compounds of Ra from which the hull is built are copies of like elements' compounds, so a missing competing phase is likelier than usual."], "caution": "The crystal's structure or ground state is in some doubt; see the notes after the results.", "values": {"filled_shells": {"As 4s": {"electrons_per_atom": 1.7, "centre_eV": -10.81, "lower_mark_eV": -13.6, "upper_mark_eV": -6.3}, "As 4p": {"electrons_per_atom": 3.9, "centre_eV": -2.92, "lower_mark_eV": -7.0, "upper_mark_eV": -0.9}}, "shares_within_0.3_eV_of_the_valence_band_top_percent": {"As 4p": 89, "Ra 6d": 3, "As 4s": 2, "the rest": 7}, "shares_within_0.3_eV_of_the_conduction_band_bottom_percent": {"As 4p": 44, "Ra 6d": 33, "As 4s": 7, "the rest": 15}, "shares_of_the_highest_filled_state_percent": {"As 4p": 92, "Ra 6d": 1, "As 4s": 1, "the rest": 6}, "shares_of_the_lowest_empty_state_percent": {"Ra 6d": 40, "As 4p": 39, "As 4s": 6, "the rest": 15}}, "structure": {"cell": {"a": 19.449, "b": 5.787, "c": 6.927, "beta": 104.35}, "sites": [["Na", "8f", 0.1996, 0.0979, 0.1446], ["Ra", "4e", 0, 0.234, 0.25], ["As", "8f", 0.1035, 0.2956, 0.7213], ["As", "8f", 0.1677, 0.4154, 0.4782]], "relaxed_in": "r²SCAN+rVV10", "starting_structure": "a guess, made by putting other elements into another crystal's structure, with its cell estimated from like compounds, by learned potentials and a fit to DFT's volumes"}, "ground_state": {"method": "r²SCAN+rVV10", "program": "our DFT code", "energy_above_hull_meV_per_atom": 58, "magnetic_order": "none"}, "notes_on_the_results": {"notes": ["The remaining notes are on the crystal's structure and ground state.", "In r²SCAN+rVV10, a gap as narrow as this crystal's is often half the real one, or less."]}, "run_times": {"this_property": ["Our DFT code, r²SCAN+rVV10 single point with density of states, 2 runs (14 atoms, 180 k-points, 900-point k-mesh for the density of states): 1.9 to 2.1 min each on 16 vCPUs (Intel Xeon).", "Of these, the runs added for the analysis of the shells (methods run: r²SCAN+rVV10) used 30 vCPU-minutes.", "Of these, the runs added for the analysis of the band edges (methods run: r²SCAN+rVV10) used 33 vCPU-minutes.", "A calculation may also rest on runs that weren't added for it."]}}